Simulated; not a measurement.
{"property": "local vibrational modes of a defect", "host": "α-Al₂O₃", "formula": "Al2O3", "defect": "C on a site of O paired with C on a site of O", "symbol": "C_O–C_O", "charge": "+1", "space_group_of_the_host": "R-3c", "series": ["Local modes of C on a site of O paired with another defect, in α-Al₂O₃", "Local modes of C_O–C_O in α-Al₂O₃, by charge", "Local modes of C_O–C_O(+1) across hosts"], "method": "Every value is calculated by DFT, and not measured, in the plane-wave PAW program VASP 6.6.1, and is in the meta-GGA r²SCAN unless it's under another method's name. The cell has 80 sites, on the lattice of r²SCAN in our DFT code, with one mean-value k-point, a cutoff of 500 eV and the PAW files Al, C_GW_new and O_GW_new. Its charge has a uniform background, and its forces no correction for that. Each run began with a rough one in PBEsol, from neutral atoms, whose mismatch in charge can set off a BRMIX warning there. The form and spin that it starts from were the lowest at this charge in HSE06, in a search of many sites, shapes and spins in our DFT code, on an earlier build, in which this charge is stable for some Fermi levels. That leaves out states whose carrier spreads into the host's bands. Such a search misses a lower form in about 4% of cases. r²SCAN relaxed that start, and moved each light atom (C#2 and C#1) by ±0.02 Å along three axes. The other force constants began as the perfect supercell's in r²SCAN, with guessed springs for new bonds. Those that a local mode needs were then calculated, by further moves along it, until at least 95% of it lay along calculated moves. That analysis is by our own code. To compare methods, the screened hybrid HSE06 and the GGAs PBEsol and RPBE were each set to relax the defect in that cell, and to move it there along the highest of those modes, up to three (only the highest of a degenerate set), allowing for a small change in their shape. All keep that one lattice. Each method's own would change its values. There is no dispersion term, spin–orbit coupling, temperature or zero-point expansion of the lattice.", "lab_check": "For modes of heavier atoms, r²SCAN passed a check against 45 measured lines in semiconductors, with none in an oxide. It found no mode for one. Its harmonic values of the rest were 2.0% off on average and 9% at worst, and its changes between defects in one host were 8% off, with the right sign in 269 of the 270 that were over 3%. HSE06 was about 2% off, and PBEsol and RPBE 3 to 4% too low. Over both H and heavier atoms, 45 isotope shifts were 4.6% off. Most of the measured lines were read in abstracts, reviews and tables, and no mode in a gap of the host's bands was among them.", "known_error": "In 95 defects in oxides, nitrides and other crystals with wide gaps, a cell of about twice this size changed local modes by 0.5% on average and 2.6% at most, but for one that relaxed otherwise. A 2×2×2 k-mesh changed those of about 120 defects by 0.2% on average and 3% at most. Harder PAW files at 950 eV changed 115 defects' modes by 0.5% on average and 7% at most. Moving every atom changed three defects' by at most 0.2%. A mode near a band's edge can count as local in one cell and not in another, and one can be missed if it's weakly localised, above all in a gap, or if it lies mostly on a displaced neighbour. Under 1,000 cm⁻¹ HSE06's values, which come from its forces, are now and then rough. ", "definitions": "A local mode here lies outside the perfect crystal's phonon bands (over 1% above their top, or in a gap and 2.5% clear of them), and has at least 30% of its kinetic energy on the light atoms and their neighbours. The defect's other atoms may have modes of their own, which are given apart, and only where they were calculated and lie over 2% above the bands. The point group is that of the atoms within about 3 Å of the defect, to 0.05 Å. Modes that it makes degenerate are given as one, at their mean, since the cell's shape and its k-points can split them, and can lower the point group too. Wavenumbers are harmonic unless they're called anharmonic, and are for each element's commonest isotope. Whether a mode shows in infrared absorption or Raman scattering isn't calculated. A light atom's force constants and own wavenumbers are with every other atom held, along its three principal axes, and aren't lines of a spectrum. Its quartiles are those of the wavenumbers among which its kinetic energy along that axis is shared once all atoms move. Inside the host's bands these are rough, since they rest mostly on the perfect crystal's force constants, and are no sharp lines. A small v is a vacancy.", "structure_in_r²SCAN": {"shape": "One C lies 0.78 Å from a 4-fold site of O, with 1 C at 1.33 Å, 3 Al at 1.99 to 2.07 Å and 2 O at 2.50 to 2.57 Å. One C lies 0.72 Å from a 4-fold site of O, with 1 C at 1.33 Å, 4 Al at 2.02 to 2.61 Å and 1 O at 2.49 Å. Those two atoms are 1.33 Å apart.", "point_group": "C1", "atoms_Å": {"C#1": "0.000 0.000 0.000", "C#2": "-0.441 -0.783 -0.978", "Al#3": "1.250 -1.545 -0.102", "Al#4": "-1.292 0.294 -2.455", "Al#5": "-1.376 0.098 1.490", "Al#6": "1.136 1.512 -0.847", "Al#7": "-1.334 -2.651 -0.606", "O#8": "-2.127 -1.434 0.737"}, "largest_force_left_eV/Å": 0.003}, "electrons_in_r²SCAN": {"net_spin_μB": 1, "moments_in_the_atoms'_spheres_μB": {"C#1": 0.22, "C#2": 0.16}, "least_gap_within_one_spin_at_the_k_point_eV": 1.03, "energies_of_other_net_spins_above_it_unrelaxed_eV": {"3 μB": 2.7}}, "top_of_the_host's_phonon_bands_in_r²SCAN": "877 cm⁻¹, from the force constants of a perfect cell of 190 sites. Those lack the long-range field of the longest longitudinal optical waves, which may lie higher, or in a gap. Without that field a gap among the optical bands can also close, and a mode in it then isn't listed.", "local_modes": [{"r²SCAN_wavenumber_cm⁻¹": 1529, "degeneracy": 1, "lies": "74% above the host's phonon bands", "motion": "It mainly stretches C#1–C#2.", "shares_of_its_kinetic_energy": {"C#2": 0.51, "C#1": 0.49}, "moves_for_a_longest_of_1": {"C#1": "0.32 0.59 0.72", "C#2": "-0.35 -0.56 -0.75"}, "changes_of_bonds_with_those_moves": {"C#1–C#2": 1.98, "C#2–Al#4": -0.41, "C#2–Al#3": 0.41, "C#2–Al#7": -0.52, "C#2–O#8": 0.14, "C#1–Al#3": 0.3, "C#1–Al#5": -0.35, "C#1–Al#6": -0.32}, "direction_of_C#2's_move": "41° from the c axis", "isotopes_in_r²SCAN": [{"change": "¹³C in place of ¹²C at C#2 and C#1", "wavenumber_cm⁻¹": 1469, "shift_cm⁻¹": -60.1}], "by_method_cm⁻¹": {"r²SCAN": 1529, "HSE06": 1584, "PBEsol": 1510, "RPBE": 1498}, "methods'_range_as_%_of_their_mean": 5.6}], "light_atoms_in_r²SCAN": [{"atom": "C#2", "neighbours_Å": {"C#1": 1.328, "Al#4": 2.016, "Al#3": 2.051, "Al#7": 2.104, "O#8": 2.492}, "principal_axes": [{"axis": "-0.38 -0.52 -0.76", "force_constant_eV/Å²": 54.8, "own_wavenumber_cm⁻¹": 1114, "quartiles_cm⁻¹": [220, 1530, 1530]}, {"axis": "0.32 -0.85 0.42", "force_constant_eV/Å²": 19.0, "own_wavenumber_cm⁻¹": 657, "quartiles_cm⁻¹": [580, 700, 760]}, {"axis": "0.87 0.08 -0.49", "force_constant_eV/Å²": 10.5, "own_wavenumber_cm⁻¹": 489, "quartiles_cm⁻¹": [380, 480, 580]}]}, {"atom": "C#1", "neighbours_Å": {"C#2": 1.328, "Al#3": 1.99, "Al#5": 2.031, "Al#6": 2.072}, "principal_axes": [{"axis": "-0.29 -0.62 -0.73", "force_constant_eV/Å²": 53.2, "own_wavenumber_cm⁻¹": 1098, "quartiles_cm⁻¹": [210, 730, 1530]}, {"axis": "0.67 0.41 -0.62", "force_constant_eV/Å²": 17.4, "own_wavenumber_cm⁻¹": 627, "quartiles_cm⁻¹": [560, 640, 730]}, {"axis": "-0.68 0.67 -0.30", "force_constant_eV/Å²": 12.9, "own_wavenumber_cm⁻¹": 540, "quartiles_cm⁻¹": [400, 540, 630]}]}], "bonds_by_method_Å": {"C#1–C#2": {"r²SCAN": 1.328, "HSE06": 1.321, "PBEsol": 1.334, "RPBE": 1.338}}, "host_crystal": {"primitive_cell_Å": ["-4.7596 0.0000 0.0000", "2.3798 -4.1219 0.0000", "-2.3798 1.3740 4.3321"], "supercell_matrices": {"80 sites": [[-2, -2, 0], [-2, 0, 0], [0, 0, -2]]}}, "run_times": ["r²SCAN relaxation, force constants and local modes, in VASP, in the small cell (80 atoms): 2,978 s on 16 vCPUs (AMD EPYC).", "HSE06 relaxation and displacements, in VASP, in the small cell (80 atoms): 1,187 s on 32 vCPUs (AMD EPYC).", "PBEsol relaxation and displacements, in VASP, in the small cell (80 atoms): 807 s on 16 vCPUs (AMD EPYC).", "RPBE relaxation and displacements, in VASP, in the small cell (80 atoms): 834 s on 16 vCPUs (AMD EPYC).", "r²SCAN single point at another spin, in VASP, in the small cell (80 atoms): 111 s on 16 vCPUs (AMD EPYC)."]}